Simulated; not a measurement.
{"material": "amorphous Ge₂₈As₂₄Te₄₈", "family": "chalcogenide glasses", "design": {"Ge": 28, "As": 24, "Sb": 0, "Si": 0, "Ga": 0, "chalcogens": {"Te": 100}}, "nominal_atomic_percent": {"Ge": 28, "As": 24, "Te": 48.0}, "method": "One small cell of this glass, which a learned potential quenched from the melt. r²SCAN-D3 in the DFT code relaxed the atoms without spin, in a cell whose volume the potential had set, and HSE06 was run on the result. A gap lies between a cell's highest filled and lowest empty levels at Γ. The gap without tail states leaves about four orbitals per hundred atoms out of each band. The formation energy is from the elements' crystals, with no correction. The quench is many orders of magnitude faster than any real melt's, and the glass has no hydrogen or pores, so a deposited film may be denser or lighter. This composition may crystallise or unmix when it is really melted. In tests r²SCAN-D3 lowered the potential's resting cells by 20 to 75 meV/atom, so the potential's structures are approximate.", "check_against_measurements": "None of these values has been checked against measurements.", "atoms_in_the_cell": {"As": 20, "Ge": 23, "Te": 39}, "shows_crystalline_order": false, "formation_energy_ev_per_atom": 0.081, "r2scan_gap_ev": 0.314, "r2scan_gap_without_tail_states_ev": 0.847, "hse06_gap_ev": 0.492, "hse06_gap_without_tail_states_ev": 1.129, "relaxation": {"converged": true, "steps": 11, "energy_change_ev": -1.945, "largest_force_left_ev_per_angstrom": 0.046}, "structure_from_the_learned_potential": {"cubic_cell_side_angstrom": 13.787, "positions_angstrom": {"As": [[11.858, 8.541, 11.73], [4.672, 0.614, 6.351], [1.592, 12.578, 0.321], [3.846, 9.094, 8.587], [10.448, 7.618, 4.915], [1.057, 11.502, 3.902], [0.931, 10.199, 0.159], [1.504, 9.724, 7.994], [12.542, 8.575, 5.872], [2.969, 8.263, 2.495], [5.29, 0.358, 8.795], [11.8, 6.339, 12.893], [0.723, 7.483, 8.854], [11.886, 6.568, 2.999], [3.488, 1.791, 0.797], [0.61, 8.272, 11.244], [0.72, 9.448, 2.515], [10.39, 7.069, 8.919], [10.247, 5.143, 1.749], [3.13, 6.776, 9.087]], "Ge": [[6.209, 2.986, 11.953], [10.239, 13.518, 0.853], [2.935, 7.216, 11.52], [12.825, 4.526, 4.052], [2.952, 13.686, 9.521], [1.66, 1.635, 4.503], [8.444, 10.201, 0.862], [4.736, 9.976, 2.916], [0.259, 13.715, 12.304], [10.946, 12.238, 3.117], [1.141, 10.491, 10.309], [5.416, 4.879, 13.485], [12.199, 10.477, 13.328], [0.599, 2.035, 8.302], [6.619, 6.815, 1.249], [4.553, 8.692, 6.256], [7.996, 7.785, 8.718], [8.34, 2.552, 8.984], [6.684, 8.366, 11.674], [6.68, 13.33, 3.044], [10.613, 5.914, 6.744], [8.954, 0.167, 5.959], [11.597, 2.743, 11.221]], "Te": [[12.188, 1.432, 13.496], [5.485, 11.632, 1.063], [6.484, 6.204, 10.201], [13.765, 6.54, 0.82], [11.309, 9.354, 8.085], [12.838, 12.004, 10.673], [11.447, 0.811, 5.269], [5.077, 3.536, 1.946], [2.856, 7.203, 4.903], [8.967, 3.179, 11.546], [2.845, 5.037, 12.872], [1.344, 13.305, 7.535], [8.016, 5.304, 3.02], [10.904, 2.916, 3.312], [5.569, 2.938, 9.307], [13.031, 4.927, 11.032], [12.627, 11.193, 5.328], [3.321, 2.876, 6.294], [1.721, 1.764, 10.923], [8.686, 13.674, 8.558], [3.253, 11.708, 11.202], [4.439, 8.814, 12.967], [6.993, 7.671, 6.302], [8.55, 11.735, 4.582], [11.797, 1.467, 8.969], [8.134, 1.161, 1.434], [5.242, 0.721, 12.863], [6.862, 1.673, 5.225], [1.245, 3.776, 2.928], [13.038, 4.898, 6.624], [3.631, 0.327, 2.991], [8.609, 7.719, 13.387], [7.597, 10.069, 9.931], [4.465, 11.101, 5.228], [8.803, 4.062, 6.744], [13.75, 13.31, 2.296], [7.097, 8.804, 3.131], [9.558, 11.898, 12.683], [10.977, 9.745, 1.947]]}}, "structure_relaxed_by_dft": {"cubic_cell_side_angstrom": 13.787, "positions_angstrom": {"As": [[12.072, 8.659, 11.764], [4.611, 0.668, 6.561], [1.625, 12.595, 0.306], [3.803, 8.888, 8.679], [10.486, 7.442, 4.783], [1.058, 11.545, 4.026], [1.062, 10.184, 0.232], [1.536, 9.596, 7.856], [12.589, 8.491, 5.698], [2.922, 8.345, 2.585], [5.302, 0.475, 9.004], [11.853, 6.517, 12.984], [0.608, 7.47, 8.823], [11.893, 6.383, 2.954], [3.495, 1.815, 0.895], [0.633, 8.451, 11.11], [0.756, 9.538, 2.59], [10.359, 7.092, 8.807], [10.572, 4.781, 1.595], [2.969, 6.595, 9.125]], "Ge": [[6.27, 2.942, 12.057], [9.986, 13.385, 0.802], [2.773, 7.132, 11.578], [12.913, 4.41, 4.069], [2.884, 0.137, 9.645], [1.763, 1.869, 4.707], [8.399, 10.259, 0.935], [4.811, 9.878, 2.924], [0.08, 13.601, 12.34], [11.031, 12.099, 2.855], [1.211, 10.62, 10.093], [5.258, 4.94, 13.384], [12.329, 10.593, 13.452], [0.51, 2.21, 8.431], [6.997, 6.499, 0.865], [4.613, 8.618, 6.347], [7.959, 7.695, 8.472], [8.761, 2.722, 8.962], [6.562, 8.486, 11.433], [6.682, 13.372, 3.094], [10.667, 5.831, 6.682], [9.036, 0.407, 5.795], [11.2, 2.643, 11.467]], "Te": [[12.048, 1.228, 13.755], [5.499, 11.587, 1.096], [6.487, 6.254, 10.146], [0.145, 6.484, 0.774], [11.425, 9.324, 7.942], [12.865, 12.057, 10.451], [11.719, 0.91, 5.715], [5.198, 3.551, 1.868], [2.901, 7.221, 4.955], [8.851, 3.466, 12.435], [2.438, 5.195, 13.276], [1.39, 13.469, 7.562], [8.335, 5.153, 2.771], [11.105, 2.644, 3.362], [5.705, 3.02, 9.438], [12.572, 4.896, 11.044], [12.523, 11.175, 5.29], [3.576, 3.039, 6.34], [1.45, 1.826, 11.116], [8.54, 0.024, 8.337], [3.269, 11.798, 11.151], [4.354, 8.867, 12.804], [6.866, 7.265, 6.143], [8.745, 11.865, 4.331], [11.656, 1.59, 9.013], [8.117, 1.247, 1.512], [5.121, 0.689, 12.851], [6.686, 1.8, 5.267], [1.486, 3.995, 3.088], [13.145, 4.905, 6.622], [3.534, 0.368, 3.144], [8.598, 8.023, 13.05], [7.468, 10.061, 9.547], [4.76, 10.995, 5.299], [8.799, 4.021, 6.533], [13.787, 13.337, 2.358], [6.737, 8.095, 2.984], [9.169, 11.897, 12.623], [11.063, 9.586, 1.912]]}}, "run_times": ["a learned potential's quench at 0.5 K/ps in LAMMPS, 4 melts to a run, 4 runs (400 atoms): 6,803 to 7,162 s each on 4 vCPUs (AMD EPYC).", "a learned potential's quench of 6 small cells in LAMMPS (82 atoms): 241 s on 4 vCPUs (AMD EPYC).", "r²SCAN-D3 relaxation, 6 runs (77 to 83 atoms): 127 to 534 s each on 16 vCPUs (AMD EPYC, Intel Xeon).", "r²SCAN-D3 single point, 6 runs (77 to 83 atoms): 11 to 16 s each on 16 vCPUs (AMD EPYC).", "HSE06 single point, 6 runs (77 to 83 atoms): 35 to 48 s each on 16 vCPUs (AMD EPYC, Intel Xeon)."]}